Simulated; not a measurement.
{"series": "Zr at the grain boundaries of Ru (hcp)", "what_changes": "the boundary", "about": "These values are gathered from the members' own records, and the series may have further members that aren't given here. A pair of members is compared in the methods that have both. The methods disagree on it if two put it in opposite orders, each by more than any stated margin, and it's otherwise too close to tell if one is within that margin. Signs are counted likewise. A percentage is null where the mean size is within the margin. Agreement between methods doesn't show that they're right.", "quantities": [{"quantity": "segregation energy, in eV: the guest's lowest form at the boundary less its lowest in the bulk, so negative where it's bound", "methods_and_checks": ["r²SCAN relaxations, from a learned potential's search, with the other methods as single points on those structures, scaled to their own lattices. They're at 0 K, with one guest in a small periodic cell. In our tests on 14 cases in metals, twice the area moved the lowest segregation energy by 0.04 eV on average (6% of the mean size, and at most 0.20 eV), and the change in the work of separation by 0.05 eV on average (5% of the mean size, and at most 0.39 eV). Harder searches on other potentials found a form over 0.05 eV lower, in the bulk or at the boundary, in none of 40 random cases, and on the faces in 1 of 40. This sort missed its lab check, of segregation energies in metals. Differences between guests' enthalpies in one metal were off by 0.43 eV, or 139% of their measured size. The median of three of our higher-energy boundaries stood for a polycrystal. Ours is the lowest site's energy at 0 K, while a measurement is made hot, and averages over many sites."], "members": [{"member": "Σ13 (31-40)[0001] symmetric tilt boundary", "r²SCAN": -1.81, "PBEsol": -1.88, "RPBE": -1.7}, {"member": "(10-11)[1-210] symmetric tilt boundary", "r²SCAN": -0.59, "PBEsol": -0.61, "RPBE": -0.55}, {"member": "(11-22)[1-100] symmetric tilt boundary", "r²SCAN": -0.58, "PBEsol": -0.61, "RPBE": -0.55}, {"member": "(10-13)[1-210] symmetric tilt boundary", "r²SCAN": -0.98, "PBEsol": -1.0, "RPBE": -0.91}, {"member": "(10-12)[1-210] symmetric tilt boundary", "r²SCAN": -1.01, "PBEsol": -1.04, "RPBE": -0.94}, {"member": "(11-21)[1-100] symmetric tilt boundary", "r²SCAN": -0.54, "PBEsol": -0.56, "RPBE": -0.5}, {"member": "(20-21)[1-210] symmetric tilt boundary", "r²SCAN": -0.99, "PBEsol": -1.01, "RPBE": -0.93}, {"member": "Σ7 (0001) twist boundary", "r²SCAN": -0.63, "PBEsol": -0.64, "RPBE": -0.58}, {"member": "Σ7 (21-30)[0001] symmetric tilt boundary", "r²SCAN": -2.17, "PBEsol": -2.24, "RPBE": -2.02}, {"member": "(11-23)[1-100] symmetric tilt boundary", "r²SCAN": -1.6, "PBEsol": -1.66, "RPBE": -1.49}, {"member": "(21-31) twin boundary", "r²SCAN": -1.29, "PBEsol": -1.34, "RPBE": -1.2}, {"member": "(11-24)[1-100] symmetric tilt boundary", "r²SCAN": -1.13, "PBEsol": -1.2, "RPBE": -1.07}], "agreement": {"margin": 0.05, "all methods": {"on_each_member's_sign": {"agree": 12, "disagree": 0}, "on_each_pair's_order": {"agree": 58, "disagree": 0, "too_close_to_tell": 8}}, "PBEsol against r²SCAN": {"on_each_member's_sign": {"agree": 12, "disagree": 0}, "on_each_pair's_order": {"agree": 58, "disagree": 0, "too_close_to_tell": 8}, "mean_difference": -0.0392, "mean_absolute_difference_as_percent_of_the_mean_size": 3.5, "mean_absolute_difference_in_changes_between_members_as_percent_of_their_mean_size": 4.4}, "RPBE against r²SCAN": {"on_each_member's_sign": {"agree": 12, "disagree": 0}, "on_each_pair's_order": {"agree": 58, "disagree": 0, "too_close_to_tell": 8}, "mean_difference": 0.0733, "mean_absolute_difference_as_percent_of_the_mean_size": 6.6, "mean_absolute_difference_in_changes_between_members_as_percent_of_their_mean_size": 6.7}}}, {"quantity": "change in the ideal work of separation, in eV for each guest, when the boundary is parted into two free faces, with the guest in its lowest form on or just under either face", "methods_and_checks": ["r²SCAN relaxations, from a learned potential's search, with the other methods as single points on those structures, scaled to their own lattices. They're at 0 K, with one guest in a small periodic cell. In our tests on 14 cases in metals, twice the area moved the lowest segregation energy by 0.04 eV on average (6% of the mean size, and at most 0.20 eV), and the change in the work of separation by 0.05 eV on average (5% of the mean size, and at most 0.39 eV). Harder searches on other potentials found a form over 0.05 eV lower, in the bulk or at the boundary, in none of 40 random cases, and on the faces in 1 of 40. This sort passed its lab check, of the sign of a guest's effect on cohesion in metals. Most of those measurements are loose, and the size of the change is unchecked."], "members": [{"member": "Σ13 (31-40)[0001] symmetric tilt boundary", "note": "In r²SCAN and RPBE, on the faces, the cell without the guest is magnetic, which may be an artefact.", "r²SCAN": -0.09, "PBEsol": -0.26, "RPBE": -0.05}, {"member": "(10-11)[1-210] symmetric tilt boundary", "r²SCAN": -1.01, "PBEsol": -1.08, "RPBE": -0.81}, {"member": "(11-22)[1-100] symmetric tilt boundary", "note": "In r²SCAN, on the faces, the cell without the guest is magnetic, which may be an artefact.", "r²SCAN": -0.99, "PBEsol": -1.1, "RPBE": -0.8}, {"member": "(10-13)[1-210] symmetric tilt boundary", "note": "In r²SCAN, on the faces, the cell without the guest is magnetic, which may be an artefact.", "r²SCAN": -0.66, "PBEsol": -0.78, "RPBE": -0.5}, {"member": "(10-12)[1-210] symmetric tilt boundary", "r²SCAN": -0.58, "PBEsol": -0.66, "RPBE": -0.39}, {"member": "(11-21)[1-100] symmetric tilt boundary", "note": "In r²SCAN, on the faces, the cell without the guest is magnetic, which may be an artefact.", "r²SCAN": -1.4, "PBEsol": -1.57, "RPBE": -1.21}, {"member": "(20-21)[1-210] symmetric tilt boundary", "note": "In r²SCAN, on the faces, the cell without the guest is magnetic, which may be an artefact.", "r²SCAN": -0.7, "PBEsol": -0.77, "RPBE": -0.53}, {"member": "Σ7 (0001) twist boundary", "r²SCAN": -0.85, "PBEsol": -0.91, "RPBE": -0.69}, {"member": "Σ7 (21-30)[0001] symmetric tilt boundary", "note": "In r²SCAN, PBEsol and RPBE, on the faces, the cell without the guest is magnetic, which may be an artefact.", "r²SCAN": 0.13, "PBEsol": -0.04, "RPBE": 0.14}, {"member": "(11-23)[1-100] symmetric tilt boundary", "note": "In r²SCAN, on the faces, the cell without the guest is magnetic, which may be an artefact.", "r²SCAN": -0.24, "PBEsol": -0.33, "RPBE": -0.13}, {"member": "(21-31) twin boundary", "note": "In r²SCAN, on the faces, the cell without the guest is magnetic, which may be an artefact.", "r²SCAN": -0.69, "PBEsol": -0.87, "RPBE": -0.58}, {"member": "(11-24)[1-100] symmetric tilt boundary", "note": "In r²SCAN, on the faces, the cell without the guest is magnetic, which may be an artefact.", "r²SCAN": -0.8, "PBEsol": -0.94, "RPBE": -0.63}], "agreement": {"margin": 0.05, "all methods": {"on_each_member's_sign": {"agree": 10, "disagree": 0, "too_close_to_tell": 2}, "on_each_pair's_order": {"agree": 59, "disagree": 0, "too_close_to_tell": 7}}, "PBEsol against r²SCAN": {"on_each_member's_sign": {"agree": 11, "disagree": 0, "too_close_to_tell": 1}, "on_each_pair's_order": {"agree": 60, "disagree": 0, "too_close_to_tell": 6}, "mean_difference": -0.119, "mean_absolute_difference_as_percent_of_the_mean_size": 17.6, "mean_absolute_difference_in_changes_between_members_as_percent_of_their_mean_size": 11.0}, "RPBE against r²SCAN": {"on_each_member's_sign": {"agree": 11, "disagree": 0, "too_close_to_tell": 1}, "on_each_pair's_order": {"agree": 60, "disagree": 0, "too_close_to_tell": 6}, "mean_difference": 0.142, "mean_absolute_difference_as_percent_of_the_mean_size": 20.9, "mean_absolute_difference_in_changes_between_members_as_percent_of_their_mean_size": 13.8}}}]}